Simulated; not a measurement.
{"formula": "La6Mg4Pd13", "space_group": "Im-3m", "property": "plasma frequency and Fermi velocity", "method": {"name": "r²SCAN", "program": "The DFT code and BoltzTraP2 26.3.1", "known_error": "In our tests on 28 metals, its plasma frequencies missed the measured ones by 13% in the median and were mostly too high, most of all in the magnets Fe and FeSn, at 1.7 and 2.6 times the measured."}, "notes": ["BoltzTraP2 interpolated the bands from 56 irreducible k-points. The sums over the Fermi surface are at 300 K, without spin–orbit coupling. The plasma frequency is Drude's, unscreened. All electrons are taken to have one mean free path λ, which isn't calculated. Correlations that make electrons heavier are left out."], "structure": {"cell": {"a": 9.845}, "sites": [["La", "12e", 0.3056, 0, 0], ["Mg", "8c", 0.25, 0.25, 0.25], ["Pd", "2a", 0, 0, 0], ["Pd", "24h", 0, 0.3345, 0.3345]], "relaxed_in": "r²SCAN", "starting_structure": "a guess, made by putting other elements into another crystal's structure, and relaxing or resizing it with learned potentials"}, "values": {"plasma_frequency_eV": 2.66, "rms_fermi_velocity_1e5_m_per_s": 4.23, "resistivity_times_mean_free_path_1e-16_ohm_m2": 30.5}, "ground_state": {"method": "r²SCAN", "program": "dft", "energy_above_hull_meV_per_atom": 3, "magnetic_order": "none"}, "notes_on_the_results": {"notes": ["On their own k-mesh, these sums have 0.31 states per eV and atom at the Fermi level."]}, "run_times": {"this_property": ["r²SCAN single point with band energies, 5 runs (23 atoms, 5×5×5 k-mesh): from 18 s (bands at 29 k-points) to 2.4 min (bands at 320 k-points) on 16 vCPUs (Intel Xeon), summing to 5.4 min.", "BoltzTraP2, band interpolation and Boltzmann transport, 3 runs (23 atoms, 6 bands): from 2 s (16 irreducible k-points) to 3 s (56 irreducible k-points) on 4 vCPUs (AMD EPYC), summing to 7 s.", "Together these used 86 vCPU-minutes."]}}